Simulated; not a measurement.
{"reaction": "Pt(NH2)2F4 + NH3 → Pt(NH2)3F3 + HF", "what": "Protolysis in the gas: the NH2 of NH3 takes the place of F on Pt, and that leaves with its H.", "about": "One reaction of two uncharged molecules in the gas. The first is a precursor for atomic layer or chemical vapour deposition, a fragment of one or the product of its earlier exchanges, and the other a co-reactant, etchant, by-product or radical that it may meet. Such reactions run where doses overlap, and are only analogues of those on a surface. The reaction was listed by rule, so the same pair may react faster in another way, and its molecules may never have been made. Each is taken as a monomer, though some, such as BH3 and many of Al's, dimerise. Formulas show which atoms are joined, and no multiple bonds.", "method": {"program": "PySCF 2.15.1, in Gaussian basis sets with density fitting. Elements beyond Kr have scalar-relativistic core potentials, and lighter ones no relativity.", "search": "The learned potential OrbMol-v2 searched each molecule's shapes, conformers and spins. It sought the path from random guesses with the bonds half made, and by drawing the free molecules together, and followed each saddle down on both sides. Isomers of one complex are taken to interconvert freely.", "structures": "The lowest few forms of each molecule and the lowest path's saddles were relaxed in ωB97X-D3(BJ), in def2-TZVP with def2-SVP on C and H. So were that path's intermediates, and the reactants' complex and the deepest one where the potential binds them by over 34 kJ/mol, in one whole spin. That functional also gave the harmonic vibrations (by finite differences), the dipoles, the Mayer bond orders and the Hirshfeld charges, whose free atoms are spherical, spin-restricted Hartree–Fock ones.", "energies": "Single points on those structures in def2-TZVPD, with no counterpoise correction. ωB97M-V is the main method, and each molecule has the spin that is lowest in it. Open shells are unrestricted, and so is a singlet saddle, pair's complex or molecule with a partly filled d shell, where ωB97X-D3(BJ) finds that lower. Those states were tested for stability only in that functional, from which the others start. The d⁰ molecules of Cr, Ru and Os were tested too, unless a doubt says otherwise, but are taken as open shells only where all four functionals prefer that by 8 kJ/mol or more, since exact exchange favours it. Other singlet molecules are restricted and untested. r²SCAN has no exact exchange, and usually puts barriers too low. Spin–orbit coupling is left out, but for the levels of free O, OH and halogen atoms, which are from separate first-order PBE0 runs in our DFT code.", "thermal_terms": "Ideal gases at 1 bar, of rigid rotors with unscaled harmonic vibrations, each in one conformer. The entropy of modes under about 100 cm⁻¹ is damped by Grimme's formula. All the methods share these terms.", "rates": "Transition-state theory from the free reactants over each saddle, with Eckart's tunnelling. That is in series with their meeting, as hard spheres 5 Å across, and with the products' parting, by detailed balance with such a meeting (or for a single product, with its falling apart at kT/h). They're forward rates, in the limit of high pressure, with any complex in a steady state. An error of 10 kJ/mol changes one eightfold at 300 °C. The shared entropies' error can be tenfold too, and isn't in the spread."}, "known_errors": ["Against measurements on small molecules, ωB97M-V missed three of our five marks. Its reaction enthalpies are off by 7 kJ/mol on average (8%) in 27 cases with no transition metal, which passed, and by 20 (24%) in 14 with one, which missed. Its 16 rates of abstraction are off threefold on average, which passed. Its 12 other rates are off twentyfold, and their changes between like cases by 106%, which missed. The worst are its only two of transition metals: Ti(NMe2)4 with NH3 is ten million times too slow, for no known reason, and Fe(CO)4 with H2, which changes spin, 20,000 times too fast. Its 20 activation energies are off by 7 kJ/mol (42%), which missed. In that order CCSD(T), which lacks that Ti case, is off by 6%, 16%, elevenfold, eightfold and 21%. Four more cases have no calculated rate. Nearly all the rates are of silanes and germanes, and none is of Mo, W, Ru, Rh or Ir, nor of an exchange between centres, a silylation, an addition to an oxo or a transfer of O.", "In 47 random cases with a rate, most of them small, a separate search from other random starts gave one over ten times higher in 1 (2%), by 300,000 times, and over ten times lower in 2.", "DFT refines only the potential's lowest saddle for a stage, unless that fails. "], "molecules": {"Pt(NH2)2F4": {"spin": "singlet", "other_spins_over_it_kJ_mol": {"triplet": {"ωB97M-V": 4.4, "PW6B95-D3(BJ)": 7.0, "PBE0-D3(BJ)": 6.8, "r²SCAN-D4": 12.9}}, "reacting_bonds": ["Pt–F 1.93 Å, order 0.70"], "charges_e": ["Pt +0.76"], "dipole_D": 9.09, "symmetry_number": 2}, "NH3": {"spin": "singlet", "reacting_bonds": ["H–N 1.01 Å, order 1.00"], "dipole_D": 1.7, "symmetry_number": 3}, "Pt(NH2)3F3": {"spin": "singlet", "other_spins_over_it_kJ_mol": {"triplet": {"ωB97M-V": 9.9, "PW6B95-D3(BJ)": 17.1, "PBE0-D3(BJ)": 17.1, "r²SCAN-D4": 36.0}}, "reacting_bonds": ["Pt–N 1.87 Å, order 1.11"], "charges_e": ["Pt +0.78"], "dipole_D": 3.74, "symmetry_number": 2}, "HF": {"spin": "singlet", "reacting_bonds": ["H–F 0.93 Å, order 0.97"], "dipole_D": 1.9, "symmetry_number": 1}}, "reaction_enthalpy_at_298_K_kJ_mol": {"ωB97M-V": -33.1, "PW6B95-D3(BJ)": -51.2, "PBE0-D3(BJ)": -50.8, "r²SCAN-D4": -52.4, "range": "19.3 kJ/mol, 41% of their mean size", "signs": "agree"}, "of_which_zero_point_kJ_mol": -0.4, "reaction_entropy_at_298_K_J_mol_K": -11.3, "ωB97M-V_reaction_free_energy_at_1_bar_kJ_mol": {"100 °C": -28.7, "200 °C": -27.4, "300 °C": -26.2, "400 °C": -25.1}, "paths": [{"whole_spin": "singlet", "tries": 208, "path": "The lowest found. A lower one may exist.", "stages": [{"saddle_between": "the reactants' complex and the products' complex, by descents on the potential, whose saddle is like this one", "imaginary_mode_cm-1": "574i", "enthalpy_over_the_free_reactants_at_298_K_kJ_mol": {"ωB97M-V": 75.8, "PW6B95-D3(BJ)": 63.8, "PBE0-D3(BJ)": 65.8, "r²SCAN-D4": 44.0, "range": "31.8 kJ/mol, 51% of their mean size", "signs": "agree"}, "of_which_zero_point_kJ_mol": 12.2, "entropy_at_298_K_J_mol_K": -168.7, "parting": ["Pt–F 2.33 Å, order 0.33", "H–N 1.15 Å, order 0.66"], "forming": ["Pt–N 2.02 Å, order 0.78", "H–F 1.29 Å, order 0.33"], "charge_on_the_first_reactants_atoms_e": -0.23, "structure_Å": "Pt 0.00 0.00 0.00; F 1.58 -0.40 -1.11; F -0.32 1.90 -0.46; F 0.39 -0.81 2.14; F -1.69 0.14 0.83; N -0.88 -0.20 -1.69; H -0.15 -0.33 -2.39; H -1.35 0.69 -1.87; N 1.47 1.06 0.84; H 1.22 2.02 0.61; H 2.28 0.81 0.28; N 0.00 -2.00 0.25; H 0.72 -2.42 -0.33; H -0.92 -2.37 0.02; H 0.21 -1.82 1.36"}], "lowest_complexes_found": [{"what": "the products' complex", "enthalpy_over_the_free_reactants_at_298_K_kJ_mol": {"ωB97M-V": -82.2, "PW6B95-D3(BJ)": -88.5, "PBE0-D3(BJ)": -92.8, "r²SCAN-D4": -91.8, "range": "10.6 kJ/mol, 12% of their mean size", "signs": "agree"}, "entropy_at_298_K_J_mol_K": -133.3, "parting": ["Pt–F 3.63 Å, order 0.02", "H–N 2.62 Å, order 0.00"], "forming": ["Pt–N 2.02 Å, order 0.72", "H–F 0.96 Å, order 0.86"], "other_bonds_between_the_two": ["F–H 1.54 Å, order 0.13", "N–N 3.94 Å, order 0.16"], "charge_on_the_first_reactants_atoms_e": -0.3, "spin_on_them": 0.74}]}], "rates": {"°C": [100, 200, 300, 400], "log10_rate_constant_cm3_per_molecule_and_s": {"ωB97M-V": [-25.8, -23.4, -21.9, -20.8], "PW6B95-D3(BJ)": [-24.1, -22.1, -20.8, -19.9], "PBE0-D3(BJ)": [-24.4, -22.3, -21.0, -20.0], "r²SCAN-D4": [-21.3, -19.9, -19.0, -18.3], "range": [4.5, 3.5, 2.9, 2.5]}, "ωB97M-V_log10_chance_per_collision": [-16.5, -14.2, -12.7, -11.7], "ωB97M-V_limited_at_300_°C_by": "a saddle", "ωB97M-V_tunnelling_factor_at_the_highest_saddle": [1.2, 1.1, 1.1, 1.1]}, "doubts": ["Some of these results are doubtful; see the notes after them."], "notes_on_the_results": {"doubts": ["Pt(NH2)2F4 mixes spins (⟨S²⟩ is 0.92 in ωB97M-V, for 0), so one determinant describes it poorly, and nothing was projected out.", "In ωB97X-D3(BJ) Pt(NH2)2F4 has a singlet form at least 55 kJ/mol lower, in which a new F–N bond has formed and a ligand has left the Pt, so it may not last.", "Pt(NH2)3F3 mixes spins (⟨S²⟩ is 0.64 in ωB97M-V, for 0), so one determinant describes it poorly, and nothing was projected out.", "A complex mixes spins (⟨S²⟩ is 0.84 in ωB97M-V, for 0), so one determinant describes it poorly, and nothing was projected out.", "On the potential the singlet saddle's descent towards the reactants stops in a strained form, about 29 kJ/mol over them. The way between the two wasn't sought, so the barrier may be higher."]}, "run_times": ["search over shapes, conformers and spins, with the learned potential OrbMol-v2, 4 runs (2 to 13 atoms): 12 to 123 s each on 4 vCPUs (AMD EPYC).", "ωB97X-D3(BJ) relaxations and vibrations, and single points in four functionals, in PySCF, 2 runs (11 to 13 atoms): 3,212 to 3,890 s each on 8 vCPUs (AMD EPYC, Intel Xeon).", "ωB97X-D3(BJ) relaxations and vibrations, and single points in four functionals, in PySCF, 2 runs (2 to 4 atoms): 10 to 16 s each on 4 vCPUs (AMD EPYC).", "search for a reaction's path, with the learned potential OrbMol-v2, 2 runs (15 atoms): 437 to 618 s each on 16 vCPUs (AMD EPYC).", "ωB97X-D3(BJ) saddle search and vibrations, and single points in four functionals, in PySCF (15 atoms): 6,163 s on 8 vCPUs (AMD EPYC).", "ωB97X-D3(BJ) relaxation of a complex, its vibrations, and single points in four functionals, in PySCF (15 atoms): 3,082 s on 8 vCPUs (Intel Xeon)."]}